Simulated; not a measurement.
{"material": "Fm-3m GdSb(100) on Fm-3m MgSe(100)", "family": "metals on semiconductors and insulators", "design": {"substrate": "MgSe", "film": "GdSb", "fit": 1}, "method": "One abrupt interface between two stoichiometric slabs in vacuum, at 0 K, with the film strained to the substrate. Indices are on the axes of each space group's standard setting. Each crystal was relaxed beforehand in r²SCAN+rVV10 in VASP. The learned potential PET-MAD ranked its faces and endings, and with D3 chose the arrangement, and but for magnetic metals and some other magnets set the film's thinning and inner displacements and each slab's far face, which DFT holds as they are. r²SCAN+rVV10 in our DFT code (PAW, 480 eV, dipole correction) relaxed up to 6 Å on each side of the interface, and the same atoms of each slab alone, for up to three pairs of endings. The values are those of the pair with the highest work of separation less the cost of its two cuts, which is the potential's less what the bare slabs gain in DFT. Band edges are those of the unstrained bulk crystals in HSE06, plus any spin–orbit shift from r²SCAN in VASP, lined up by the atoms' potentials in each slab's middle, and followed to the interface along any field there.", "check_against_measurements": {"summary": "The barriers were compared with published measurements on 249 pairs, whatever face was measured and with a pair's two barriers related by its measured gap, and were 0.45 eV off for electrons and 0.53 for holes (root mean square), with the largest misses on wide gaps. Their differences between two substrates under one metal beat predicting none, though for electrons only narrowly without the gaps of over 5 eV, but those between two metals on one substrate didn't: they were 0.44 eV off against 0.38, though 70% of those measured at 0.2 eV or more had the right sign. The works were compared with those of 62 pairs, mostly from liquid drops on ceramics or glass and then raised by 28% (the median by which the solid metals' calculated surface energies exceed their liquids' measured surface tensions), and were 0.76 J/m² too high on average, most of all on nitrides, SiC and diamond, and their differences were worse than predicting none (1.04 against 0.54 J/m²). The dipole is unchecked. Where two metals' barriers were calculated to differ by 0.65 eV or more, the measured difference was typically a third of that, so a ranking of metals is the calculation's, and may not hold in real contacts. The 25 electron barriers that were calculated at 0.6 eV or less, with 1.5 eV or more for holes, were 0.5 eV too low on average. About a fifth of the library was added after this comparison: most of its magnets, ordered alloys and semimetals, every crystal of over 24 atoms, and those with Pr, Nd or a noble gas. Eleven electron barriers with those metals, seven of them Cr's, were then 0.77 eV off, or 0.43 without Cr on BN, which was 2.2 eV too low. Three more were stopped unfinished.", "properties": {"electron barrier": {"bar": "missed, with an error in a change of substrate of 0.63 eV, against a bar of 0.40 and 1.31 for predicting no change", "least_change_taken_as_resolved": "0.65 eV"}, "hole barrier": {"bar": "missed, with an error in a change of substrate of 0.80 eV, against a bar of 0.40 and 1.71 for predicting no change", "least_change_taken_as_resolved": "0.8 eV"}}, "failed": {"a barrier's change between two metals on one substrate": "an error of 0.44 eV, against a bar of 0.40 and 0.38 for predicting no change", "work of separation": "an error in a change of 1.04 J/m², against a bar of 0.45 and 0.54 for predicting no change"}}, "known_limit": "Against measurements of liquid metals on crystals with a gap, this method's works of separation did worse than predicting no change. They are those of ideal, clean faces, and can be many times the measured ones, above all on diamond, SiC and nitrides. Where our DFT code holds a lanthanide's 4f shell in the core, it uses pslibrary's PAW files with an added f projector. That projector was set by agreement with VASP, so a repeat in VASP isn't wholly independent. Our DFT code often warns that a k-mesh, which is shifted off Γ, lacks the crystal's symmetry. For 107 bulk crystals with that warning, the HSE06 gaps were within 0.1 eV of VASP's. Its effect on the slabs is untested.", "warnings": ["The 4f electrons of Gd are held in the core, as for a trivalent atom, by pslibrary's PAW files with an added f projector that was set by agreement with VASP.", "Nothing tests how far the two crystals would react in time, or whether this interface could be grown. Other faces, endings or oxygen contents can give very different values."], "caution": "Some of these results are doubtful; see the notes after them.", "substrate": {"formula": "MgSe", "space_group": "Fm-3m", "lattice_lengths_A": [5.451, 5.451, 5.451], "face": "(100)", "cells_in_the_ending": 1, "outer_planes_before_relaxing": "MgSe, MgSe at 2.7 Å", "on_the_relaxed_bare_face": "each element's outermost atom lies at a depth of 0.0 Å for Se and 0.2 Å for Mg", "hse06_gap_eV": 2.54, "r2scan_rvv10_gap_without_spin_orbit_coupling_eV": 2.47, "spin_orbit_coupling_included": true, "bare_ionisation_energy_eV": 5.5, "bare_electron_affinity_eV": 2.96}, "film": {"formula": "GdSb", "space_group": "Fm-3m", "lattice_lengths_A": [6.228, 6.228, 6.228], "face": "(100)", "cells_in_the_ending": 1, "outer_planes_before_relaxing": "GdSb, GdSb at 3.1 Å", "on_the_relaxed_bare_face": "each element's outermost atom lies at a depth of 0.0 Å for Sb and 0.2 Å for Gd", "note": "The lattice lengths are the unstrained crystal's, and the bare levels the strained film's.", "bare_work_function_eV": 4.1}, "fit": "4 cells of GdSb(100) on 5 of MgSe(100), with [01-1] along [01-3], in 74.3 Å² and 102 atoms; the film is strained by −2.1% and −2.1% in the plane and +0.7% along its normal", "values": {"electron_barrier_eV": 0.9, "hole_barrier_eV": 1.64, "work_of_separation_J_per_m2": 0.41, "shortest_distance_across_A": 3.13, "interface_dipole_eV": 0.24}, "standard_errors": {}, "definitions": {"electron_barrier_eV": "The substrate's conduction edge less the Fermi level.", "hole_barrier_eV": "The Fermi level less the substrate's valence edge.", "work_of_separation_J_per_m2": "The energy to part the interface into two relaxed slabs, with the film still strained.", "shortest_distance_across_A": "The shortest distance between an atom of the substrate and one of the film.", "interface_dipole_eV": "How far joining raises the film's levels against the substrate's, from where a common vacuum level puts them."}, "search": ["the learned potential PET-MAD, with D3's dispersion, relaxed 32 placings, and has a work of separation of 0.50 J/m² for this one", "MgSe ends, before relaxing and in one cell of its face, in MgSe, MgSe at 2.7 Å", "GdSb ends, before relaxing and in one cell of its face, in GdSb, GdSb at 3.1 Å", "the potential has no spin, and was given Y in place of Gd"], "other_endings": [], "bonding": "shortest distance across 3.13 Å (Gd–Se, the film's atom first); contacts within 1.17 times their covalent radii and 0.7 Å of both atoms' shortest: Gd–Se 2.7 per nm² at 3.13–3.44 Å, Gd–Mg 4.0 per nm² at 3.89–3.94 Å", "structure": {"cell_A": [[3.854, 7.709, 0.0], [-7.709, 3.854, 0.0], [0.0, 0.0, 43.2]], "symbols": "Mg Se Mg Se Mg Se Mg Se Mg Se Mg Se Mg Se Mg Se Mg Se Mg Se Mg Se Mg Se Mg Se Mg Se Mg Se Mg Se Mg Se Mg Se Mg Se Mg Se Mg Se Mg Se Mg Se Mg Se Mg Se Mg Se Mg Se Mg Se Mg Se Mg Se Mg Se Mg Se Mg Se Mg Se Mg Se Gd Sb Gd Sb Gd Sb Gd Sb Gd Sb Gd Sb Gd Sb Gd Sb Gd Sb Gd Sb Gd Sb Gd Sb Gd Sb Gd Sb Gd Sb Gd Sb", "substrate_atoms": 70, "positions_from_the_learned_potential_A": [[-3.85, 7.71, 7.21], [-1.92, 5.77, 6.99], [-1.93, 5.78, 9.73], [-3.86, 7.71, 9.84], [-3.85, 7.71, 12.52], [-1.93, 5.78, 12.52], [-1.93, 5.78, 15.25], [-3.85, 7.71, 15.25], [-3.85, 7.71, 17.98], [-1.93, 5.78, 17.98], [-1.91, 5.82, 20.7], [-3.89, 7.75, 20.64], [-3.75, 3.92, 23.27], [-1.93, 5.87, 23.38], [-3.85, 11.56, 7.21], [-1.92, 9.63, 6.99], [-1.93, 9.64, 9.73], [3.85, 7.71, 9.84], [-3.85, 11.56, 12.52], [-1.93, 9.64, 12.52], [-1.93, 9.64, 15.25], [-3.85, 11.56, 15.25], [-3.85, 11.56, 17.98], [-1.93, 9.64, 17.98], [-1.93, 9.66, 20.73], [3.81, 7.7, 20.77], [-3.92, 7.69, 23.19], [-1.95, 9.66, 23.47], [0.01, 3.85, 7.21], [-5.78, 5.77, 6.99], [-5.78, 5.78, 9.73], [-0.0, 3.85, 9.84], [0.0, 3.85, 12.52], [-5.78, 5.78, 12.52], [-5.78, 5.78, 15.25], [0.0, 3.85, 15.25], [0.0, 3.85, 17.98], [-5.78, 5.78, 17.98], [-5.78, 5.74, 20.7], [-0.0, 3.84, 20.7], [-3.85, 11.5, 23.49], [-5.72, 5.7, 23.39], [0.01, 7.71, 7.21], [1.93, 5.77, 6.99], [1.93, 5.78, 9.73], [-0.0, 7.71, 9.84], [0.0, 7.71, 12.52], [1.93, 5.78, 12.52], [1.93, 5.78, 15.25], [0.0, 7.71, 15.25], [0.0, 7.71, 17.98], [1.93, 5.78, 17.98], [1.88, 5.81, 20.69], [0.03, 7.75, 20.76], [0.03, 3.82, 23.31], [1.79, 5.74, 23.65], [-3.85, 3.85, 7.21], [-1.92, 1.92, 6.99], [-1.93, 1.93, 9.73], [-3.86, 3.85, 9.84], [-3.85, 3.85, 12.52], [-1.93, 1.93, 12.52], [-1.93, 1.93, 15.25], [-3.85, 3.85, 15.25], [-3.85, 3.85, 17.98], [-1.93, 1.93, 17.98], [-1.9, 1.91, 20.64], [-3.81, 3.82, 20.67], [-0.06, 7.79, 23.48], [-1.83, 1.95, 23.74], [-6.11, 6.69, 35.93], [-1.29, 1.88, 36.21], [-1.29, 1.87, 33.02], [-6.11, 6.7, 32.94], [-6.12, 6.71, 29.86], [-1.29, 1.89, 29.9], [-1.32, 1.92, 26.75], [-6.11, 6.73, 26.78], [-4.18, 10.55, 35.93], [0.64, 5.73, 36.21], [0.64, 5.73, 33.02], [-4.18, 10.55, 32.94], [-4.19, 10.58, 29.83], [0.64, 5.74, 29.89], [0.67, 5.72, 26.74], [-4.15, 10.61, 26.73], [-2.25, 4.77, 35.93], [-5.14, 3.8, 36.21], [-5.14, 3.8, 33.02], [-2.25, 4.77, 32.94], [-2.25, 4.76, 29.85], [-5.15, 3.8, 29.94], [-5.17, 3.82, 26.9], [-2.3, 4.77, 26.78], [-0.33, 8.62, 35.93], [-3.22, 7.66, 36.21], [-3.21, 7.66, 33.02], [-0.33, 8.62, 32.94], [-0.3, 8.61, 29.82], [-3.22, 7.68, 29.97], [-3.2, 7.67, 26.99], [-0.33, 8.58, 26.71]], "relaxed_positions_A": [[-3.85, 7.71, 7.21], [-1.92, 5.77, 6.99], [-1.93, 5.78, 9.73], [-3.86, 7.71, 9.84], [-3.85, 7.71, 12.52], [-1.93, 5.78, 12.52], [-1.93, 5.78, 15.25], [-3.85, 7.71, 15.25], [-3.85, 7.71, 17.98], [-1.93, 5.78, 17.98], [-1.91, 5.82, 20.72], [-3.89, 7.74, 20.63], [-3.75, 3.9, 23.3], [-1.93, 5.86, 23.36], [-3.85, 11.56, 7.21], [-1.92, 9.63, 6.99], [-1.93, 9.64, 9.73], [3.85, 7.71, 9.84], [-3.85, 11.56, 12.52], [-1.93, 9.64, 12.52], [-1.93, 9.64, 15.25], [-3.85, 11.56, 15.25], [-3.85, 11.56, 17.98], [-1.93, 9.64, 17.98], [-1.93, 9.65, 20.75], [3.81, 7.69, 20.75], [-3.91, 7.69, 23.19], [-1.94, 9.66, 23.45], [0.01, 3.85, 7.21], [-5.78, 5.77, 6.99], [-5.78, 5.78, 9.73], [-0.0, 3.85, 9.84], [0.0, 3.85, 12.52], [-5.78, 5.78, 12.52], [-5.78, 5.78, 15.25], [0.0, 3.85, 15.25], [0.0, 3.85, 17.98], [-5.78, 5.78, 17.98], [-5.78, 5.73, 20.72], [-0.0, 3.83, 20.69], [-3.85, 11.49, 23.54], [-5.72, 5.7, 23.37], [0.01, 7.71, 7.21], [1.93, 5.77, 6.99], [1.93, 5.78, 9.73], [-0.0, 7.71, 9.84], [0.0, 7.71, 12.52], [1.93, 5.78, 12.52], [1.93, 5.78, 15.25], [0.0, 7.71, 15.25], [0.0, 7.71, 17.98], [1.93, 5.78, 17.98], [1.87, 5.8, 20.75], [0.03, 7.75, 20.74], [0.04, 3.8, 23.33], [1.82, 5.73, 23.59], [-3.85, 3.85, 7.21], [-1.92, 1.92, 6.99], [-1.93, 1.93, 9.73], [-3.86, 3.85, 9.84], [-3.85, 3.85, 12.52], [-1.93, 1.93, 12.52], [-1.93, 1.93, 15.25], [-3.85, 3.85, 15.25], [-3.85, 3.85, 17.98], [-1.93, 1.93, 17.98], [-1.9, 1.9, 20.7], [-3.8, 3.82, 20.67], [-0.05, 7.78, 23.54], [-1.83, 1.95, 23.69], [-6.11, 6.71, 36.04], [-1.3, 1.89, 36.31], [-1.29, 1.89, 33.13], [-6.11, 6.71, 33.04], [-6.13, 6.71, 29.94], [-1.3, 1.89, 29.96], [-1.32, 1.91, 26.78], [-6.11, 6.73, 26.79], [-4.19, 10.56, 36.04], [0.63, 5.75, 36.31], [0.63, 5.74, 33.13], [-4.19, 10.57, 33.04], [-4.19, 10.58, 29.92], [0.64, 5.75, 29.96], [0.66, 5.73, 26.83], [-4.16, 10.6, 26.74], [-2.26, 4.78, 36.04], [-5.15, 3.82, 36.31], [-5.15, 3.82, 33.13], [-2.26, 4.78, 33.04], [-2.25, 4.77, 29.93], [-5.15, 3.81, 29.99], [-5.17, 3.83, 26.94], [-2.3, 4.78, 26.78], [-0.33, 8.64, 36.04], [-3.22, 7.67, 36.31], [-3.22, 7.67, 33.13], [-0.33, 8.64, 33.04], [-0.31, 8.63, 29.91], [-3.22, 7.68, 30.02], [-3.21, 7.67, 27.02], [-0.34, 8.59, 26.73]], "largest_force_eV_per_A": 0.018}, "notes_on_the_results": {"warnings": ["GdSb has few states at its Fermi level, which its faces, strain or doping can therefore move, and it's calculated without spin–orbit coupling."]}, "run_times": ["structure search with the learned potential PET-MAD and D3 (102 atoms): 116 s on 16 vCPUs (AMD EPYC).", "r²SCAN+rVV10 potentials and edges of a bulk crystal in our DFT code (2 atoms): 5 s on 16 vCPUs (AMD EPYC).", "HSE06 band edges of a bulk crystal in our DFT code (2 atoms): 6 s on 16 vCPUs (AMD EPYC).", "r²SCAN+rVV10 relaxation of a slab in our DFT code, 2 runs (32 to 102 atoms): 128 to 783 s each on 16 vCPUs (AMD EPYC, Intel Xeon).", "r²SCAN+rVV10 single point of a slab in our DFT code (102 atoms): 2,364 s on 60 vCPUs (Intel Xeon).", "r²SCAN+rVV10 relaxation of a slab in our DFT code (70 atoms): 48 s on 16 vCPUs (AMD EPYC).", "r²SCAN+rVV10 single point of a slab in our DFT code (70 atoms): 236 s on 16 vCPUs (AMD EPYC).", "r²SCAN+rVV10 single point of a slab in our DFT code (32 atoms): 162 s on 16 vCPUs (AMD EPYC)."]}